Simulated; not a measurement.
{"material": "amorphous Si₇₄La₂₆ oxynitride with 17% N", "family": "silicate, aluminate and oxynitride glasses", "design": {"Al": 0, "Mg": 0, "Sr": 0, "La": 26, "Y": 0, "Sc": 0, "Ta": 0, "Ti": 0, "nitrogen": 17}, "nominal_atomic_percent": {"Si": 27.17, "La": 9.55, "O": 52.52, "N": 10.76}, "method": "One small cell of this glass, which a learned potential quenched from the melt. r²SCAN in the DFT code relaxed the atoms without spin, in a cell whose volume the potential had set, and HSE06 was run on the result. A gap lies between a cell's highest filled and lowest empty levels at Γ, so tail and defect states count. The formation energy is from the elements' crystals and O₂ and N₂ molecules, with no correction. The quench is many orders of magnitude faster than any real melt's, and the glass has no hydrogen or pores, so a deposited film may be denser or lighter. This composition may crystallise, unmix or lose nitrogen when it is really melted.", "check_against_measurements": "None of these values has been checked against measurements.", "atoms_in_the_cell": {"La": 7, "N": 9, "O": 41, "Si": 22}, "shows_crystalline_order": false, "formation_energy_ev_per_atom": -2.728, "r2scan_gap_ev": 3.5, "hse06_gap_ev": 4.613, "relaxation": {"converged": true, "steps": 10, "energy_change_ev": -0.148, "largest_force_left_ev_per_angstrom": 0.03}, "structure_from_the_learned_potential": {"cubic_cell_side_angstrom": 10.396, "positions_angstrom": {"La": [[7.945, 10.27, 2.131], [3.109, 6.834, 5.165], [8.809, 6.872, 4.202], [4.743, 5.064, 8.536], [4.028, 0.699, 4.522], [10.381, 8.196, 10.217], [7.267, 2.343, 5.318]], "N": [[0.661, 5.793, 5.506], [0.213, 1.914, 1.641], [7.444, 8.433, 5.732], [8.696, 2.169, 7.339], [5.006, 3.143, 3.432], [5.536, 7.243, 9.971], [0.797, 3.018, 6.443], [1.899, 10.375, 3.231], [7.827, 2.445, 2.754]], "O": [[6.422, 0.204, 4.157], [9.96, 8.842, 2.655], [4.988, 5.794, 4.817], [0.326, 0.227, 6.984], [3.017, 5.209, 2.503], [7.503, 3.6, 9.404], [8.008, 8.575, 0.524], [1.776, 7.53, 3.19], [8.894, 6.528, 6.752], [2.579, 9.257, 6.859], [2.594, 4.261, 4.778], [9.43, 1.42, 4.952], [4.272, 1.227, 9.249], [3.656, 7.532, 1.487], [1.258, 6.592, 0.808], [9.134, 4.182, 1.256], [5.616, 1.692, 1.224], [3.13, 8.531, 9.494], [0.675, 2.627, 9.246], [3.728, 6.999, 7.466], [6.38, 6.303, 7.044], [4.728, 8.805, 4.73], [7.963, 6.057, 10.301], [8.799, 1.495, 10.08], [7.533, 5.038, 4.868], [6.44, 4.26, 1.243], [4.838, 9.747, 0.695], [2.493, 2.525, 3.112], [4.988, 9.454, 7.91], [0.489, 10.371, 10.163], [0.662, 8.72, 5.086], [4.98, 1.261, 6.543], [0.518, 7.84, 7.538], [10.312, 3.827, 3.721], [0.352, 5.154, 8.185], [7.087, 8.299, 3.221], [2.895, 1.229, 1.003], [7.811, 7.979, 8.542], [6.684, 1.071, 8.639], [5.803, 3.951, 6.628], [2.743, 4.076, 8.256]], "Si": [[6.216, 2.934, 2.23], [3.445, 3.849, 3.396], [7.177, 7.503, 10.007], [1.19, 3.68, 8.06], [10.025, 1.673, 6.43], [4.379, 0.907, 0.45], [7.804, 4.507, 0.36], [6.173, 5.248, 5.729], [0.973, 9.017, 3.449], [5.234, 0.685, 8.025], [7.554, 7.457, 7.043], [2.401, 6.627, 1.911], [0.049, 1.525, 10.305], [1.772, 1.342, 2.231], [4.36, 8.238, 0.217], [6.362, 8.956, 4.554], [0.072, 6.244, 7.006], [3.643, 8.537, 7.937], [7.951, 2.098, 8.797], [0.922, 4.141, 5.087], [0.942, 9.191, 6.629], [9.457, 3.049, 2.45]]}}, "structure_relaxed_by_dft": {"cubic_cell_side_angstrom": 10.396, "positions_angstrom": {"La": [[7.982, 10.271, 2.198], [3.116, 6.846, 5.173], [8.696, 6.86, 4.165], [4.727, 5.049, 8.563], [3.988, 0.713, 4.543], [0.016, 8.22, 10.141], [7.24, 2.323, 5.331]], "N": [[0.654, 5.766, 5.495], [0.207, 1.919, 1.63], [7.37, 8.372, 5.685], [8.698, 2.144, 7.319], [4.977, 3.163, 3.374], [5.58, 7.297, 10.005], [0.789, 3.007, 6.419], [1.894, 10.341, 3.165], [7.82, 2.448, 2.755]], "O": [[6.405, 0.202, 4.169], [9.93, 8.801, 2.771], [5.021, 5.876, 4.856], [0.309, 0.203, 6.97], [2.984, 5.154, 2.391], [7.56, 3.588, 9.408], [8.097, 8.565, 0.527], [1.795, 7.503, 3.171], [8.896, 6.585, 6.695], [2.603, 9.294, 6.955], [2.596, 4.289, 4.73], [9.419, 1.391, 4.927], [4.264, 1.226, 9.261], [3.683, 7.499, 1.502], [1.253, 6.622, 0.772], [9.141, 4.203, 1.277], [5.635, 1.728, 1.186], [3.158, 8.525, 9.543], [0.663, 2.628, 9.226], [3.76, 7.024, 7.473], [6.411, 6.272, 7.107], [4.669, 8.826, 4.714], [7.975, 6.051, 10.271], [8.819, 1.459, 10.071], [7.491, 4.948, 4.924], [6.457, 4.281, 1.228], [4.823, 9.768, 0.765], [2.443, 2.494, 3.158], [5.02, 9.461, 7.947], [0.56, 10.393, 10.168], [0.826, 8.733, 5.103], [4.993, 1.256, 6.566], [0.55, 7.819, 7.522], [10.319, 3.789, 3.718], [0.291, 5.146, 8.16], [7.01, 8.315, 3.18], [2.914, 1.281, 1.024], [7.831, 8.008, 8.537], [6.685, 1.097, 8.654], [5.682, 3.965, 6.662], [2.7, 4.112, 8.251]], "Si": [[6.216, 2.957, 2.209], [3.411, 3.835, 3.341], [7.22, 7.521, 10.016], [1.159, 3.687, 8.042], [10.013, 1.656, 6.399], [4.388, 0.924, 0.463], [7.826, 4.508, 0.348], [6.151, 5.24, 5.783], [0.996, 8.982, 3.45], [5.241, 0.693, 8.048], [7.537, 7.459, 7.046], [2.391, 6.615, 1.878], [0.053, 1.526, 10.298], [1.765, 1.331, 2.218], [4.39, 8.254, 0.265], [6.296, 8.957, 4.523], [0.057, 6.237, 6.973], [3.679, 8.545, 7.993], [7.978, 2.087, 8.794], [0.923, 4.133, 5.063], [0.991, 9.192, 6.651], [9.451, 3.051, 2.454]]}}, "run_times": ["a learned potential's quench at 7 K/ps in LAMMPS, 4 melts to a run, 4 runs (398 to 400 atoms): 3,943 to 4,114 s each on 4 vCPUs (AMD EPYC).", "a learned potential's quench of 6 small cells in LAMMPS (79 atoms): 288 s on 4 vCPUs (AMD EPYC).", "r²SCAN relaxation, 6 runs (79 atoms): 41 to 116 s each on 16 vCPUs (AMD EPYC).", "r²SCAN single point, 6 runs (79 atoms): 7 to 13 s each on 16 vCPUs (AMD EPYC, Intel Xeon).", "HSE06 single point, 6 runs (79 atoms): 14 to 27 s each on 16 vCPUs (AMD EPYC, Intel Xeon)."]}